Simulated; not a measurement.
{"property": "ideal shear strength", "host": "RuO2", "host_structure": "rutile-type", "load": "shear on (0 0 1) along [0 1 0]", "series": ["Ideal strengths of rutile-type RuO2", "The ideal strength of rutile-type crystals in shear on (0 0 1) along [0 1 0]"], "definition": "The crystal's (0 0 1) planes, whose normal is z, are sheared evenly towards [0 1 0], which is x, with its atoms and the other five stresses relaxed. The ideal strength is the first peak of the true stress against the engineering strain, along a path that keeps the cell's periodicity and the symmetry that the load leaves. It is an upper bound for a crystal with no defects, and real ones usually fail far below it.", "method": "r²SCAN, PBEsol and RPBE each relaxed the crystal and followed its own path, in VASP 6.6.1 (a patched build), in a cell of 6 atoms with 1,458 k-points and Methfessel–Paxton smearing of 0.2 eV. All values are from plane waves to 600 eV and the PAW datasets Ru_sv_GW and O_GW_new. Stresses were corrected for the basis's Pulay stress. An optimiser of ours relaxed whatever the load's symmetry leaves free, until what was left should change the stress by about 1% or 0.02 GPa, though a point, even the peak, can be some 6% high where the crystal is about to give way. The highest point was then nudged, within that symmetry, and relaxed again more tightly. A fall of under 2% or 0.12 GPa isn't counted as a peak. The peak is the highest calculated point, so its strain can be off by half a step, and its stress can be about 2% low. The runs had no spin, and at the highest stress a start from parallel moments found no lower state. r²SCAN's path was tested near its highest stress, and further back if it was unstable there. The test took the phonons by finite displacements (Phonopy), at the 4 wavevectors of a supercell of 24 atoms with 160 k-points, and long waves in every direction from the elastic constants under that stress. It misses instabilities at other wavevectors, and any that has healed by that strain. Wavevectors are in the conventional cell's reciprocal vectors. There is no spin–orbit coupling, zero-point motion or temperature.", "known_errors": "On the cases calculated so far, the main method missed its check against published measurements, most of them taken from abstracts or at second hand: a crystal's lowest limit in shear differed from the stress at an indenter's first pop-in by 38% (1.9 GPa) at the median of 22 crystals, and was the higher in 12, and the order was right in 83% of the pairs whose measurements differ by over 30%. In a sample of cases, a finer k-mesh with less smearing moved most peaks by under 1%, but several metals' by up to 7%. Where a curve pauses, the mesh can also decide whether that pause counts as the first peak, and so change the value severalfold. Single points in a second code, our DFT code, on the same structures gave most peak stresses within 2%, and all over 1 GPa within 6%. A metal's first slope is less certain than its peak. ", "doubts": ["Some of these results are doubtful; see the notes after them."], "peak_stress_GPa": {"r2SCAN": 35.6, "PBEsol": 32.7, "RPBE": 32.6}, "agreement": "The methods span 3 GPa, or 9% of their mean size.", "strain_at_the_peak_percent": {"r2SCAN": 33.7, "PBEsol": 31.5, "RPBE": 36.0}, "how_the_path_ends": {"r2SCAN, PBEsol and RPBE": "The stress passes through a smooth peak."}, "earlier_instability": "In r²SCAN no tested phonon or long wave is clearly unstable at a strain of 31.5%, where the stress is 97% of its highest.", "peak_stress_over_modulus_under_this_load_r2SCAN": 0.29, "unstrained_crystal": {"space_group": "P4_2/mnm (136)", "conventional_cell_to_which_the_indices_refer": {"r2SCAN": {"a_ang": 4.479, "c_ang": 3.108}, "PBEsol": {"a_ang": 4.466, "c_ang": 3.093}, "RPBE": {"a_ang": 4.561, "c_ang": 3.134}}, "modulus_under_this_load_from_the_elastic_constants_r2SCAN_GPa": 123, "the_same_from_a_parabola_through_the_path's_first_three_points_r2SCAN_GPa": 123, "structure_r2SCAN": {"cell_ang": [[0.0, -4.479, 0.0], [4.479, 0.0, 0.0], [0.0, 0.0, 3.108]], "atoms_ang": ["Ru 0.000 0.000 0.000", "Ru 2.240 -2.240 1.554", "O 1.368 -1.368 0.000", "O 3.112 -3.112 0.000", "O 3.607 -0.872 1.554", "O 0.872 -3.607 1.554"]}}, "path_r2SCAN": {"columns": ["strain_percent", "stress_GPa", "energy_meV_per_atom", "volume_change_percent", "strain_along_z_percent", "the_Ru–O_bond_that_stretches_most_ang"], "rows": ["0.0 | 0.0 | 0.0 | 0.0 | 0.0 | 1.984", "1.4 | 1.72 | 0.8 | 0.0 | 0.0 | 1.988", "3.5 | 4.31 | 4.9 | 0.0 | 0.0 | 1.994", "7.0 | 8.61 | 19.7 | -0.1 | 0.0 | 2.005", "10.5 | 12.9 | 44.6 | -0.3 | 0.0 | 2.016", "14.0 | 17.1 | 79.9 | -0.7 | 0.0 | 2.028", "17.5 | 21.2 | 125.5 | -1.3 | 0.0 | 2.039", "21.0 | 25.0 | 180.6 | -2.0 | 0.0 | 2.05", "24.5 | 28.6 | 244.9 | -2.8 | -0.1 | 2.06", "28.0 | 31.9 | 316.8 | -3.7 | -0.3 | 2.071", "31.5 | 34.6 | 397.5 | -4.7 | -0.6 | 2.084", "33.7 | 35.6 | 451.0 | -5.4 | -1.0 | 2.086", "35.0 | 35.6 | 487.6 | -5.9 | -1.3 | 2.085", "35.9 | 34.5 | 513.9 | -6.7 | -1.8 | 2.075", "36.8 | 31.9 | 544.1 | -7.7 | -2.5 | 2.056", "38.5 | -7.92 | 508.8 | -13.9 | -4.2 | 2.028"]}, "tests_of_stability_r2SCAN": {"columns": ["strain_percent", "lowest_phonon", "stiffness_of_the_softest_long_wave_GPa"], "rows": ["31.5 | 1.87 THz at q = (0.5, 0.5, 0) | 26.9"]}, "path_PBEsol_strain_percent_and_stress_GPa": "0.0 0.0; 1.4 1.62; 3.5 4.04; 7.0 8.08; 10.5 12.1; 14.0 16.0; 17.5 19.7; 21.0 23.4; 24.5 26.8; 28.0 30.2; 31.5 32.7; 35.0 31.8", "path_RPBE_strain_percent_and_stress_GPa": "0.0 0.0; 1.4 1.55; 3.5 3.88; 7.0 7.74; 10.5 11.6; 14.0 15.3; 17.5 18.8; 21.0 22.2; 24.5 25.3; 28.0 28.3; 31.5 30.9; 35.0 32.5; 36.0 32.6; 36.8 32.6; 37.6 32.1; 38.5 29.7", "at_the_highest_stress_r2SCAN": {"space_group": "P2_1/c (14)", "stresses_xx_yy_zz_yz_xz_xy_GPa_tension_positive": [-0.06, 0.04, -0.01, 0.0, 35.6, 0.0], "bonds_in_the_cell_with_their_lengths_unstrained_and_here_ang": ["4 Ru–O: 1.98 to 2.09", "4 Ru–O: 1.93 to 2.01", "4 Ru–O: 1.98 to 1.92"], "structure": {"cell_ang": [[0.0, -4.717, 0.0], [4.065, 0.0, 0.0], [1.046, 0.0, 3.077]], "atoms_ang": ["Ru 0.000 0.000 0.000", "Ru 2.555 -2.358 1.538", "O 1.110 -1.658 0.206", "O 2.955 -3.058 -0.206", "O 3.665 -0.700 1.745", "O 1.445 -4.017 1.332"]}}, "notes_on_the_results": {"doubts": ["That order isn't included."]}, "run_times": ["r²SCAN relaxation of the crystal, in VASP (6 atoms): 337 s on 32 vCPUs (AMD EPYC).", "r²SCAN relaxations along the path, in VASP, 3 runs (6 atoms): 428 to 1,327 s each on 32 vCPUs (AMD EPYC).", "r²SCAN single point at the peak, and a trial of moments, in VASP (6 atoms): 319 s on 32 vCPUs (AMD EPYC).", "r²SCAN phonons and stiffness of the unstrained crystal, in VASP (24 atoms): 2,859 s on 32 vCPUs (AMD EPYC).", "r²SCAN phonons and stiffness of the strained crystal, in VASP (24 atoms): 4,289 s on 32 vCPUs (AMD EPYC).", "PBEsol relaxation of the crystal, in VASP (6 atoms): 79 s on 32 vCPUs (AMD EPYC).", "PBEsol relaxations along the path, in VASP (6 atoms): 820 s on 32 vCPUs (Intel Xeon).", "RPBE relaxation of the crystal, in VASP (6 atoms): 84 s on 32 vCPUs (AMD EPYC).", "RPBE relaxations along the path, in VASP (6 atoms): 1,235 s on 32 vCPUs (AMD EPYC)."]}